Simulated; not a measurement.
{"title": "Electromigration barriers: the Ir antisite with a vacancy in Al3Ir", "crystal": {"formula": "Al3Ir", "structure": "space group P6_3/mmc", "space group": "P6_3/mmc (194)", "r²SCAN conventional cell's edges in Å, and its angles": [4.272, 4.272, 7.746, 90.0, 90.0, 120.0]}, "method": "Plane-wave PAW DFT in our DFT code, in a periodic cell of 144 sites, at the perfect crystal's lattice at 0 K, with no spin–orbit coupling or zero-point energy. The learned potential PET-MAD proposed the starting structures, and gives none of the values. Structures and vibrations are r²SCAN's, without spin, with 0.25 eV of Gaussian smearing and k-points about 0.25 Å⁻¹ apart. Energies are single points on an interpolated mesh that is three times as fine, extrapolated from 0.15 eV of smearing to none, each with a search for lower electronic and magnetic states at 0.41 Å⁻¹. PBEsol and RPBE take those structures, scaled to their own volumes of the crystal. The smooth cutoff's middle is 570 eV in r²SCAN and 360 eV in the others. Each energy is corrected to zero pressure, by r²SCAN's stress and bulk modulus. The vibrations of form 2 were run separately, in 19 minutes on an H100, and aren't among its listed runs.", "lab_check": "This method missed its lab check. The main method differed from the measured values of 12 energies of vacancies' formation and migration by 12% on average; 5 elements' activation energies of self-diffusion by 3% on average; 5 elements' diffusion coefficients at high temperatures by a factor of 6.9 on average (all too low); 7 tracers' activation energies in compounds by 27% on average (5 too high); and 4 tracers' diffusion coefficients in compounds by a factor of 110 on average (all too low). Those are in Al, Co, Cu, Mo, MoSi2, Ni2Si, Ni3Al, NiAl, TiAl and W, and we found no firm value for Ru, Rh or Ir. Only the compounds' tracers were outside our limits. Compounds were taken as exactly stoichiometric, though a slight excess of one element can move their energies by more than these misses.", "our_tests": "In r²SCAN, in five or six crystals of high symmetry, cells of over twice the size moved 24 single defects' formation energies by 2% on average (0.13 eV at most), and 10 vacancies' barriers by 2% (0.08 eV). One of those cells' 9 searches for an interstitial missed its lowest form, by 0.2 eV. Denser k-points moved such energies by under 1% on average, and prefactors by up to threefold. A second search, on another potential, repeated 20 of 20 defects' barriers, and VASP's single points differed on 13 by under 1% on average (0.04 eV at most). A search can still miss a lower form or route. ", "about": "As this defect travels it carries 2 Al atoms the other way and 1 Ir atom with it. A migration barrier is the highest saddle of the lowest route found on which the defect advances without end, over the lowest form that has the same atoms, which needn't lie on that route. How much it carries depends on its number too, so the activation energy adds its formation energy, with atoms taken from or given to the bulk. That is an effective energy at 300 °C, with the chemical potentials that the bulk's single defects set at the exact composition. Rates are from classical harmonic transition-state theory, with the forms in equilibrium with each other, and are poor for barriers under about 0.15 eV. All methods use r²SCAN's vibrations of all the free atoms, in which any mode under 1.0 THz counts as that, but for a saddle's unstable one. Diffusion is that of a walk on the listed hops. A hop with no prefactor of its own takes that of r²SCAN's limiting one, and a form with no vibrations of its own takes the entropy of r²SCAN's lowest. The walk's count of parallel paths can be threefold off. The temperatures stand for a working chip, an accelerated test and the hottest step in making its wiring, at zero pressure. The current's force isn't calculated here. Lengths are in Å, volumes in Å³, charges in e and moments in μB. Directions have three indices. Bader charges are rough, and are left out where the program found their basins unstable.", "search": {"about": "The potential tried hops of near atoms of either element into an empty site, and of two in a chain where one alone fell back. The defect had to stay within about 5 Å across, with at most three further misplaced atoms or empty sites. It sought no saddle over 7 eV. r²SCAN screened the likely hops by single points, and refined the lowest routes by climbing-image elastic bands.", "on the potential": {"forms": 110, "elastic bands": 785}, "in r²SCAN": {"single points": 47, "relaxations": 21, "elastic bands": 18}}, "binding energy of form 1 against its parts far apart (Al vacancy and Ir on Al's site), in eV, positive if bound": {"r²SCAN": -0.66, "PBEsol": -0.32, "RPBE": -0.39}, "supercell": [[6.4076, -11.0984, 0.0], [-12.8153, 0.0, 0.0], [0.0, 0.0, -15.4911]], "perfect crystal, in r²SCAN": {"Al": {"mean Bader charge": 1.98, "mean Bader volume": 6.33}, "Ir": {"mean Bader charge": -5.96, "mean Bader volume": 42.2}}, "forms, with energies over each method's lowest": [{"form": 1, "energy, eV": {"r²SCAN": 0.0, "PBEsol": 0.0, "RPBE": 0.0}, "in r²SCAN": {"parts": [{"part": "Al vacancy", "site's multiplicity and symmetry": "4, 3m.", "neighbours": {"Al": "1 at 2.32, 1 at 2.37, 1 at 2.40, 1 at 2.46, 1 at 2.58, 1 at 2.68, 1 at 2.71", "Ir": "1 at 2.62, 1 at 2.89, 2 at 2.92"}, "neighbours in the perfect cell": {"Ir": "1 at 2.55, 3 at 2.80", "Al": "1 at 2.64, 3 at 2.76, 3 at 2.80"}}, {"part": "Ir on Al's site", "site's multiplicity and symmetry": "4, 3m.", "neighbours": {"Al": "1 at 2.56, 4 at 2.59, 1 at 2.62, 1 at 2.85, 1 at 2.94", "Ir": "1 at 2.82, 1 at 2.86, 1 at 3.04, 1 at 3.08"}}], "the parts' distances from each other, from an antisite's lattice site": [4.27], "structure": {"elements, in order": "Al106Ir37", "positions": [[-4.2803, -7.49, -5.9445], [-4.2583, -7.2768, -2.154], [-2.1294, -6.0806, -7.1016], [-2.3701, -6.1719, -4.4216], [-4.2845, -4.8598, -0.7892], [-4.2724, -7.3966, -13.5771], [-4.2704, -7.4088, -9.7296], [-4.2719, -4.9256, -11.0612], [-2.1979, -6.1331, -14.8783], [-2.1274, -6.1771, -12.264], [-4.2778, -4.9655, -8.509], [-6.318, -3.7427, -5.6694], [-6.3175, -3.619, -2.2656], [-4.2497, -2.5826, -7.0412], [-4.5602, -2.2656, -4.2168], [-6.3894, -1.2673, -0.8809], [-6.4112, -3.6892, -13.5475], [-6.4112, -3.7044, -9.6847], [-6.4213, -1.2279, -10.9921], [-4.3293, -2.4693, -14.8212], [-4.2641, -2.4349, -12.2345], [-6.3642, -1.2502, -8.3539], [-8.5395, -0.0394, -5.7791], [-8.4742, -0.0311, -2.0382], [-2.0498, -8.6509, -3.259], [-0.0152, -9.8624, -7.0539], [0.0184, -10.1914, -4.3512], [-2.1701, -8.608, -0.6412], [-8.5453, 0.0037, -13.5399], [-8.5436, -0.0091, -9.6293], [-2.1181, -8.6452, -10.9881], [-0.0333, -9.9228, -14.8796], [0.0122, -9.8581, -12.2421], [-2.1361, -8.6031, -8.3444], [-0.041, -7.4228, -5.7025], [0.0259, -7.3704, -1.8731], [-0.0266, -4.9975, -3.2645], [2.1217, -6.1776, -7.0942], [2.1457, -6.1539, -4.4895], [-0.0712, -4.8809, -0.6304], [-0.0022, -7.3963, -13.5932], [0.0016, -7.4055, -9.6703], [-0.0135, -4.9454, -10.9941], [2.1477, -6.1362, -14.9011], [2.1326, -6.1625, -12.2488], [0.0073, -4.9409, -8.3474], [-2.3503, -3.7196, -5.4086], [-2.1816, -3.7203, -2.165], [-2.165, -1.1977, -3.2346], [-0.103, -2.5295, -7.0761], [-0.0266, -2.4937, -4.4741], [-2.1751, -1.2586, -0.604], [-2.141, -3.6827, -13.5798], [-2.1385, -3.7076, -9.6706], [-2.1275, -1.2317, -10.97], [0.0091, -2.4272, -14.8796], [-0.0006, -2.4697, -12.2328], [-2.1846, -1.2485, -8.3326], [-4.2669, -0.0177, -5.8255], [-4.3301, 0.0181, -2.0479], [2.0841, -8.6164, -3.2541], [4.2817, -9.863, -7.1104], [4.245, -9.8649, -4.4906], [2.1336, -8.6625, -0.6092], [-4.2691, 0.01, -13.5832], [-4.2768, -0.0024, -9.6841], [2.1366, -8.6265, -10.9811], [4.3162, -9.859, -14.894], [4.2552, -9.8681, -12.2444], [2.1208, -8.6473, -8.3426], [4.3144, -7.377, -5.7655], [4.2477, -7.3945, -1.9231], [-8.5195, -4.9407, -3.2682], [-6.4186, -6.1358, -7.1324], [-6.1618, -6.1029, -4.4242], [-8.463, -4.8718, -0.6462], [4.2788, -7.3892, -13.5783], [4.2661, -7.406, -9.6643], [-8.5352, -4.9491, -10.9971], [-6.3561, -6.1111, -14.8887], [-6.4133, -6.1743, -12.2718], [-8.5596, -4.9274, -8.3574], [2.1516, -3.6797, -5.7629], [2.1074, -3.7275, -1.9346], [-10.6465, -1.2707, -3.2717], [-8.4976, -2.499, -7.0593], [-8.2834, -2.3766, -4.3705], [-10.6376, -1.2329, -0.647], [2.1419, -3.6874, -13.5729], [2.132, -3.7122, -9.7054], [-10.676, -1.2152, -10.9856], [-8.4866, -2.4257, -14.8778], [-8.5518, -2.4709, -12.2387], [-10.6939, -1.3192, -8.3406], [-0.0074, -0.0284, -5.7872], [0.008, 0.0107, -1.9182], [-6.4376, -8.6224, -3.2656], [-4.2637, -9.9462, -7.1315], [-4.2611, -9.8587, -4.4893], [-6.346, -8.5647, -0.654], [0.0076, 0.0109, -13.5305], [-0.0028, -0.0116, -9.6457], [-6.4259, -8.6406, -11.0062], [-4.2681, -9.8722, -14.8942], [-4.2641, -9.8481, -12.248], [-6.3924, -8.624, -8.3647], [-4.3005, -5.1049, -6.1584], [-2.0521, -6.1948, -1.8538], [-4.2752, -4.9313, -13.5699], [-2.1215, -6.1768, -9.7276], [-6.3972, -1.2497, -5.8791], [-4.1882, -2.3558, -1.7263], [-6.4131, -1.2222, -13.5404], [-4.27, -2.4659, -9.7051], [-2.1512, -8.6853, -5.8103], [-0.0019, -9.7668, -1.8748], [-2.1429, -8.6313, -13.5392], [-0.0007, -9.8637, -9.6705], [-0.0124, -4.9235, -5.7917], [2.1339, -6.1694, -1.9382], [0.0014, -4.9187, -13.5459], [2.132, -6.1735, -9.6683], [-2.1266, -1.2295, -5.7965], [-0.0022, -2.4614, -1.9366], [-2.1186, -1.2134, -13.5087], [-0.0036, -2.4807, -9.6673], [2.1582, -8.6093, -5.8094], [4.27, -9.8461, -1.941], [2.1449, -8.6192, -13.5286], [4.2697, -9.8693, -9.6754], [-8.5462, -4.9268, -5.8181], [-6.4804, -6.1786, -1.8767], [-8.5448, -4.9263, -13.5424], [-6.4221, -6.1809, -9.7423], [-10.6983, -1.2282, -5.8218], [-8.6093, -2.5104, -1.8933], [-10.6817, -1.2224, -13.5517], [-8.5511, -2.4797, -9.6793], [-6.4216, -8.6857, -5.8199], [-4.2501, -9.8394, -1.9542], [-6.4028, -8.6293, -13.5672], [-4.276, -9.8726, -9.6948], [-4.2233, -4.6976, -3.3682]]}}}, {"form": 2, "energy, eV": {"r²SCAN": 0.0, "PBEsol": 0.03, "RPBE": 0.03}, "in r²SCAN": {"parts": [{"part": "Al vacancy", "site's multiplicity and symmetry": "4, 3m."}, {"part": "Ir on Al's site", "site's multiplicity and symmetry": "4, 3m."}], "the parts' distances from each other, from an antisite's lattice site": [5.09], "its vibrations' entropy over form 1's, with thermal expansion, in k": 0.2, "its share of these defects at 300 °C": 0.37}}, {"form": 3, "energy, eV": {"r²SCAN": 0.42, "PBEsol": 0.46, "RPBE": 0.44}, "in r²SCAN": {"parts": [{"part": "Al vacancy", "site's multiplicity and symmetry": "4, 3m."}, {"part": "Ir on Al's site", "site's multiplicity and symmetry": "4, 3m."}], "the parts' distances from each other, from an antisite's lattice site": [2.76]}}, {"form": 4, "energy, eV": {"r²SCAN": 0.68, "PBEsol": 0.63, "RPBE": 0.61}, "in r²SCAN": {"parts": [{"part": "Al vacancy", "site's multiplicity and symmetry": "2, -6m2"}, {"part": "Ir on Al's site", "site's multiplicity and symmetry": "4, 3m."}], "the parts' distances from each other, from an antisite's lattice site": [3.55]}}, {"form": 5, "energy, eV": {"r²SCAN": 0.95, "PBEsol": 0.84, "RPBE": 0.73}, "in r²SCAN": {"parts": [{"part": "Al vacancy", "site's multiplicity and symmetry": "4, 3m."}, {"part": "Ir on Al's site", "site's multiplicity and symmetry": "2, -6m2"}], "the parts' distances from each other, from an antisite's lattice site": [3.55], "other atoms far off any site, with that distance": [["Ir", 0.83], ["Al", 0.8], ["Al", 0.75], ["Al", 0.74]]}}, {"form": 6, "energy, eV": {"r²SCAN": 1.02, "PBEsol": 0.95, "RPBE": 0.84}, "in r²SCAN": {"parts": [{"part": "Al vacancy", "site's multiplicity and symmetry": "4, 3m."}, {"part": "Ir on Al's site", "site's multiplicity and symmetry": "2, -6m2"}], "the parts' distances from each other, from an antisite's lattice site": [3.55], "other atoms far off any site, with that distance": [["Ir", 1.05], ["Al", 1.02], ["Al", 0.81], ["Al", 0.81]]}}, {"form": 7, "energy, eV": {"r²SCAN": 1.25, "PBEsol": 1.22, "RPBE": 1.12}, "in r²SCAN": {"parts": [{"part": "Al vacancy", "site's multiplicity and symmetry": "2, -6m2"}, {"part": "Ir on Al's site", "site's multiplicity and symmetry": "4, 3m."}], "the parts' distances from each other, from an antisite's lattice site": [2.8], "other atoms far off any site, with that distance": [["Al", 0.63]]}}], "hops, with energies likewise": [{"hop": 1, "from form": 1, "to form": 3, "moves": ["Al goes 2.0 Å along about ⟨-221⟩, from Al's site to Al's site"], "saddle, eV": {"r²SCAN": 0.53, "PBEsol": 0.51, "RPBE": 0.47}}, {"hop": 2, "from form": 3, "to form": 4, "moves": ["Al goes 1.82 Å, from Al's site to Al's site"], "saddle, eV": {"r²SCAN": 0.69, "PBEsol": 0.67, "RPBE": 0.63}}, {"hop": 3, "from form": 3, "to form": 3, "moves": ["Ir goes 2.64 Å along about ⟨-221⟩, from Al's site to Al's site", "Al swings aside and back"], "saddle, eV": {"r²SCAN": 1.22, "PBEsol": 1.09, "RPBE": 0.94}, "r²SCAN Vineyard prefactor from form 1, THz": 1.8, "note": "To within 0.15 Å, its saddle is also that of hop 4, and they share its rate in the diffusion."}, {"hop": 4, "from form": 1, "to form": 1, "moves": ["Ir goes 2.24 Å, from Al's site to Al's site", "Al goes 2.08 Å along about ⟨-221⟩, from Al's site to Al's site", "Al goes 2.08 Å, from Al's site to Al's site"], "saddle, eV": {"r²SCAN": 1.22, "PBEsol": 1.09, "RPBE": 0.94}, "r²SCAN Vineyard prefactor from form 1, THz": 1.8, "note": "To within 0.15 Å, its saddle is also that of hop 3, and they share its rate in the diffusion."}, {"hop": 5, "from form": 7, "to form": 1, "moves": ["Al goes 2.42 Å, from Al's site to Al's site"], "saddle, eV": {"r²SCAN": 1.35, "PBEsol": 1.31, "RPBE": 1.23}}, {"hop": 6, "from form": 5, "to form": 5, "moves": ["Al goes 2.03 Å, from Al's site to Al's site", "Al goes 2.03 Å along about ⟨2-21⟩, from Al's site to Al's site"], "saddle, eV": {"r²SCAN": 1.29, "PBEsol": 1.08, "RPBE": 0.94}}, {"hop": 7, "from form": 5, "to form": 6, "moves": ["Ir goes 1.87 Å along about ⟨001⟩, from Al's site to off the sites", "Al goes 1.11 Å along about ⟨1-10⟩, from Al's site to off the sites"], "saddle, eV": {"r²SCAN": 1.35, "PBEsol": 1.18, "RPBE": 1.1}}, {"hop": 8, "from form": 5, "to form": 6, "moves": ["Al goes 2.53 Å, from Al's site to Al's site", "Al goes 2.39 Å, from Al's site to Al's site", "Al goes 2.12 Å, from Al's site to Al's site"], "saddle, eV": {"r²SCAN": 1.82, "PBEsol": 1.66, "RPBE": 1.48}}, {"hop": 9, "from form": 3, "to form": 7, "moves": ["Al goes 3.04 Å along about ⟨121⟩, from Al's site to Al's site"], "saddle, eV": {"r²SCAN": 2.09, "PBEsol": 1.86, "RPBE": 1.73}}, {"hop": 10, "from form": 5, "to form": 1, "moves": ["Al goes 2.54 Å, from Al's site to Al's site", "Ir goes 2.51 Å, from Al's site to Al's site", "Al goes 2.32 Å, from Al's site to Al's site", "Al swings aside and back"], "saddle, eV": {"r²SCAN": 2.47, "PBEsol": 2.29, "RPBE": 2.14}, "r²SCAN Vineyard prefactor from form 1, THz": 5.9, "note": "To within 0.15 Å, its saddle is also that of hop 11, and they share its rate in the diffusion."}, {"hop": 11, "from form": 5, "to form": 1, "moves": ["Al goes 2.64 Å, from Al's site to Al's site", "Ir goes 2.5 Å, from Al's site to Al's site", "Al goes 1.97 Å, from Al's site to Al's site"], "saddle, eV": {"r²SCAN": 2.47, "PBEsol": 2.29, "RPBE": 2.14}, "r²SCAN Vineyard prefactor from form 1, THz": 5.9, "note": "To within 0.15 Å, its saddle is also that of hop 10, and they share its rate in the diffusion."}], "directions": {"in the basal plane": {"the hops in one period of r²SCAN's route, each in some orientation and sense": [3, 2, 2, 3, 2, 2], "limiting hop": {"r²SCAN": 3, "PBEsol": 4, "RPBE": 3}, "migration barrier, eV": {"r²SCAN": 1.22, "PBEsol": 1.09, "RPBE": 0.94, "spread": "0.28 eV, or 26% of their mean size"}, "form 1 isn't on this route, whose barrier from its own lowest form is, in eV": {"r²SCAN": 0.8, "PBEsol": 0.63, "RPBE": 0.5}, "r²SCAN migration volume": 8.8, "rates": {"r²SCAN unstable mode, i THz": 1.9, "r²SCAN Vineyard prefactor from form 1, in the fixed cell, THz": 1.8, "modes too soft to be harmonic, which count as 1.0 THz, with a slightly unstable one negative": [0.2], "prefactor with thermal expansion, as used, THz": 40.0, "prefactor in a method with another limiting hop or lowest form, from r²SCAN's vibrations of those, with thermal expansion, as used, THz": {"PBEsol": 41.0}, "log10 of the passages over one such saddle each way, per second, over the number of defects in the lowest form": {"100 °C": {"r²SCAN": -2.9, "PBEsol": -1.1, "RPBE": 0.9, "spread": 3.8}, "300 °C": {"r²SCAN": 2.9, "PBEsol": 4.0, "RPBE": 5.3, "spread": 2.4}, "400 °C": {"r²SCAN": 4.5, "PBEsol": 5.4, "RPBE": 6.6, "spread": 2.1}}}, "log10 of the defect's own diffusion coefficient at 300 °C, in cm²/s": {"r²SCAN": -13.4, "PBEsol": -12.2, "RPBE": -10.9}, "limiting saddle, in r²SCAN": {"moving atoms": [{"element": "Ir", "off the straight line": 0.0, "neighbours": {"Al": "8 at 2.63", "Ir": "2 at 2.64"}}, {"element": "Al", "off the straight line": 0.12, "neighbours": {"Ir": "1 at 2.48, 1 at 2.58, 1 at 2.63", "Al": "1 at 2.59, 1 at 2.85, 1 at 2.87, 1 at 2.88, 1 at 2.90, 1 at 2.95, 2 at 3.18"}}], "structure": {"elements, in order": "Al106Ir37", "positions": [[-4.1387, -7.3269, -5.5645], [-4.2719, -7.2499, -2.1835], [-2.1795, -6.1403, -6.9649], [-4.224, -4.9598, -0.783], [-4.2645, -7.3969, -13.577], [-4.2696, -7.3939, -9.6619], [-4.2738, -4.9313, -11.0288], [-2.1183, -6.1752, -14.7698], [-2.1294, -6.1693, -12.2103], [-4.2848, -4.9243, -8.4693], [-6.4857, -3.6536, -5.8299], [-6.3934, -3.7077, -1.9679], [-6.306, -1.2676, -3.3016], [-4.2382, -2.4807, -7.0088], [-4.2004, -3.1438, -4.1748], [-6.4277, -1.2189, -0.6465], [-6.4152, -3.6947, -13.5386], [-6.411, -3.6972, -9.6921], [-6.4104, -1.2276, -10.9946], [-4.3029, -2.5149, -14.8509], [-4.265, -2.4554, -12.2417], [-6.3651, -1.2464, -8.3618], [-8.5815, -0.0254, -5.8428], [-8.527, 0.0721, -2.0497], [-2.2053, -7.9698, -3.5662], [0.0243, -9.8817, -7.1019], [-0.0963, -9.8333, -4.4473], [-2.1651, -8.6195, -0.737], [-8.5452, -0.0041, -13.5572], [-8.5421, 0.0042, -9.6552], [-2.1384, -8.645, -10.9971], [-0.0379, -9.8543, -14.8773], [0.0071, -9.8725, -12.2445], [-2.1001, -8.5851, -8.3878], [-0.0103, -7.3931, -5.7802], [0.0827, -7.4459, -1.918], [-0.6182, -5.2119, -3.5731], [2.1624, -6.1782, -7.1015], [2.0592, -6.0974, -4.4464], [-0.0252, -4.9131, -0.7391], [0.0077, -7.4031, -13.5471], [0.0119, -7.4055, -9.7007], [0.0101, -4.9236, -10.9973], [2.1072, -6.1378, -14.8772], [2.146, -6.1678, -12.2444], [-0.0225, -4.9864, -8.3881], [-2.133, -3.85, -5.5644], [-2.2636, -3.7746, -2.1836], [-2.1876, -1.2747, -3.2805], [-0.0666, -2.5207, -7.1104], [-0.0062, -2.5342, -4.4674], [-2.1456, -1.3203, -0.6375], [-2.1338, -3.7063, -13.5766], [-2.1388, -3.7034, -9.6624], [-2.1332, -1.2432, -10.9856], [0.0115, -2.4947, -14.8951], [-0.0061, -2.4712, -12.2534], [-2.1621, -1.2397, -8.3439], [-4.2839, -0.0747, -5.698], [-4.2299, 0.0236, -1.9055], [2.1414, -8.6348, -3.261], [4.2634, -9.8604, -7.0868], [4.2957, -9.8796, -4.4854], [2.1578, -8.6444, -0.5983], [-4.2688, -0.0061, -13.5835], [-4.2657, 0.0022, -9.6816], [2.1416, -8.6351, -10.9846], [4.32, -9.8929, -14.8828], [4.2757, -9.8671, -12.2364], [2.1405, -8.6344, -8.3431], [4.3301, -7.3508, -5.6983], [4.2727, -7.4468, -1.9051], [-8.4637, -5.0025, -3.3007], [-6.3781, -6.1871, -7.0109], [-5.7948, -5.8966, -4.1815], [-8.5659, -4.9221, -0.6461], [4.2788, -7.3979, -13.5837], [4.2731, -7.4047, -9.6817], [-8.5494, -4.9325, -10.9945], [-6.3808, -6.1137, -14.8513], [-6.4135, -6.1766, -12.242], [-8.511, -4.9622, -8.3617], [2.1394, -3.6537, -5.8423], [2.0813, -3.7497, -2.05], [-10.6997, -1.2221, -3.2625], [-8.5612, -2.4558, -7.1496], [-8.5445, -2.4652, -4.4869], [-10.6671, -1.2404, -0.6612], [2.1388, -3.6955, -13.5573], [2.1331, -3.7023, -9.6555], [-10.6789, -1.2331, -11.0026], [-8.544, -2.4657, -14.8959], [-8.5448, -2.4653, -12.2544], [-10.7236, -1.2075, -8.3562], [0.0168, -0.0094, -5.8055], [-0.0124, 0.0076, -1.9426], [-6.3983, -8.5687, -3.2795], [-4.2576, -9.7798, -7.1108], [-4.2177, -9.8279, -4.4685], [-6.3367, -8.5795, -0.6371], [0.0116, -0.0064, -13.5626], [-0.0074, 0.0045, -9.6766], [-6.3972, -8.6288, -10.9856], [-4.2414, -9.8612, -14.8954], [-4.2703, -9.857, -12.2534], [-6.4153, -8.6061, -8.3437], [-4.4314, -4.8407, -6.1049], [-1.9726, -6.2604, -1.6432], [-4.2838, -4.9254, -13.5436], [-2.1196, -6.1749, -9.6955], [-6.486, -1.1946, -5.8472], [-4.3211, -2.3682, -1.8282], [-6.4166, -1.2307, -13.5431], [-4.2721, -2.4498, -9.7112], [-2.0823, -8.7325, -5.9192], [0.0819, -9.9048, -1.9013], [-2.1312, -8.6505, -13.5277], [0.0133, -9.8694, -9.6961], [0.1137, -4.9286, -5.9198], [2.2123, -6.2167, -1.9007], [0.0185, -4.927, -13.5278], [2.1465, -6.1747, -9.6959], [-2.0904, -1.2577, -5.8122], [-0.0399, -2.4415, -1.9357], [-2.1236, -1.2352, -13.5394], [-0.0038, -2.4591, -9.6996], [2.1781, -8.6563, -5.8021], [4.2862, -9.8732, -1.9272], [2.1478, -8.6386, -13.5259], [4.2721, -9.865, -9.6634], [-8.6147, -4.8837, -5.8467], [-6.5174, -6.1718, -1.8288], [-8.5498, -4.9255, -13.5429], [-6.4219, -6.1733, -9.7113], [-10.6895, -1.227, -5.8208], [-8.5817, -2.4443, -1.9458], [-10.6753, -1.2351, -13.5757], [-8.5511, -2.4617, -9.7131], [-6.3634, -8.6578, -5.8114], [-4.312, -9.8421, -1.9366], [-6.3995, -8.6412, -13.5395], [-4.2797, -9.8651, -9.6995], [-3.2039, -5.5542, -3.8741]]}}}, "along c": {"the hops in one period of r²SCAN's route, each in some orientation and sense": [10, 4, 10, 8, 7, 10, 4, 10, 8, 7], "limiting hop": {"r²SCAN": 10, "PBEsol": 11, "RPBE": 11}, "migration barrier, eV": {"r²SCAN": 2.47, "PBEsol": 2.29, "RPBE": 2.14, "spread": "0.33 eV, or 14% of their mean size"}, "r²SCAN migration volume": 6.0, "rates": {"r²SCAN unstable mode, i THz": 2.5, "r²SCAN Vineyard prefactor from form 1, in the fixed cell, THz": 5.9, "prefactor with thermal expansion, as used, THz": 49.0, "prefactor in a method with another limiting hop or lowest form, from r²SCAN's vibrations of those, with thermal expansion, as used, THz": {"PBEsol": 49.0, "RPBE": 49.0}, "log10 of the passages over one such saddle each way, per second, over the number of defects in the lowest form": {"100 °C": {"r²SCAN": -19.7, "PBEsol": -17.3, "RPBE": -15.3, "spread": 4.4}, "300 °C": {"r²SCAN": -8.1, "PBEsol": -6.5, "RPBE": -5.2, "spread": 2.9}, "400 °C": {"r²SCAN": -4.8, "PBEsol": -3.5, "RPBE": -2.4, "spread": 2.4}}}, "log10 of the defect's own diffusion coefficient at 300 °C, in cm²/s": {"r²SCAN": -24.0, "PBEsol": -22.3, "RPBE": -21.0}, "limiting saddle, in r²SCAN": {"moving atoms": [{"element": "Al", "off the straight line": 0.37, "neighbours": {"Ir": "1 at 2.50, 1 at 2.63, 1 at 2.70, 1 at 2.76", "Al": "1 at 2.64, 1 at 2.68, 1 at 2.70, 3 at 2.99, 1 at 3.01"}, "Bader charge": 1.94, "Bader volume": 6.5}, {"element": "Ir", "off the straight line": 0.31, "neighbours": {"Al": "1 at 2.42, 2 at 2.46, 2 at 2.50, 1 at 2.58", "Ir": "2 at 2.82"}, "Bader charge": -2.93, "Bader volume": 27.9}, {"element": "Al", "off the straight line": 0.52, "neighbours": {"Ir": "1 at 2.46, 1 at 2.60, 2 at 2.77, 1 at 3.19", "Al": "2 at 2.68, 2 at 2.70, 1 at 2.84, 1 at 2.92"}, "Bader charge": 1.99, "Bader volume": 6.3}, {"element": "Al", "off the straight line": 0.23, "neighbours": {"Ir": "1 at 2.50, 1 at 2.63, 1 at 2.70, 1 at 2.76", "Al": "1 at 2.64, 1 at 2.68, 1 at 2.70, 3 at 2.99, 1 at 3.01"}, "Bader charge": 1.94, "Bader volume": 6.5}], "structure": {"elements, in order": "Al106Ir37", "positions": [[-4.2558, -7.3748, -1.9272], [-4.1693, -4.9608, -3.2507], [-2.3243, -6.2596, -5.016], [-4.2651, -4.9034, -0.6154], [-4.2727, -7.3845, -13.503], [-4.3042, -7.4027, -9.4285], [-4.3066, -5.031, -10.939], [-2.1398, -6.1532, -14.8523], [-2.11, -6.1358, -12.2242], [-4.0372, -4.8282, -8.2631], [-6.4822, -3.6899, -5.8797], [-6.3865, -3.6892, -1.9514], [-6.396, -1.2115, -3.2316], [-4.2841, -2.4203, -7.0657], [-4.2963, -2.4842, -4.4524], [-6.413, -1.2213, -0.5961], [-6.4138, -3.6865, -13.56], [-6.3787, -3.7239, -9.6127], [-6.4121, -1.2209, -10.951], [-4.2645, -2.4348, -14.8359], [-4.2956, -2.5135, -12.1978], [-6.45, -1.2426, -8.3225], [-8.5856, -0.047, -5.8798], [-8.5369, 0.0356, -1.9515], [-2.122, -8.5068, -3.2507], [0.0206, -9.8764, -7.0658], [-0.0408, -9.8552, -4.4525], [-2.1202, -8.6186, -0.6154], [-8.5483, 0.0106, -13.5601], [-8.5631, 0.0596, -9.6129], [-2.2514, -8.5906, -10.939], [0.018, -9.8523, -14.8359], [-0.0657, -9.84, -12.1978], [-1.9415, -8.4586, -8.2632], [-0.0044, -7.3521, -5.8632], [0.0111, -7.3834, -1.9192], [-0.1357, -4.9961, -3.2853], [2.1139, -6.0876, -7.1229], [2.128, -6.1638, -4.4783], [0.0076, -4.9133, -0.6278], [-0.0014, -7.3842, -13.5391], [0.0139, -7.3715, -9.7381], [0.0447, -4.8919, -10.9273], [2.1298, -6.1338, -14.8549], [2.1361, -6.1632, -12.2202], [-0.2707, -5.0739, -8.2279], [-2.1104, -3.7041, -5.8631], [-2.1298, -3.6752, -1.9193], [-2.1456, -1.1994, -3.2574], [0.0439, -2.502, -7.1229], [-0.0151, -2.4518, -4.4783], [-2.1191, -1.2248, -0.6143], [-2.1367, -3.6857, -13.5391], [-2.1181, -3.6788, -9.7382], [-2.1868, -1.2128, -10.9886], [0.0117, -2.4652, -14.8548], [-0.0106, -2.4451, -12.2201], [-2.1144, -1.2473, -8.3445], [-4.2595, 0.0221, -5.7309], [-4.2599, 0.0217, -1.8919], [2.1472, -8.6351, -3.2574], [4.2445, -9.8661, -7.1021], [4.3376, -9.8123, -4.5067], [2.1386, -8.5993, -0.6143], [-4.2787, 0.0109, -13.4835], [-4.2992, -0.001, -9.616], [2.1151, -8.664, -10.9886], [4.26, -9.8571, -14.8681], [4.3022, -9.8327, -12.2287], [2.1216, -8.5841, -8.3445], [4.3244, -7.3231, -5.8663], [4.2849, -7.3863, -1.9462], [-8.4908, -4.9513, -3.2681], [-5.9754, -6.3324, -7.1872], [-6.2569, -6.1629, -4.5701], [-8.5492, -4.9119, -0.6316], [4.2673, -7.3827, -13.5715], [4.2332, -7.4168, -9.7505], [-8.5703, -4.8859, -10.9537], [-6.395, -6.1576, -14.881], [-6.4542, -6.1275, -12.2586], [-8.4229, -5.0349, -8.302], [2.1296, -3.6883, -5.7289], [2.1262, -3.6901, -1.9902], [-10.6822, -1.1558, -3.268], [-8.6274, -2.4999, -7.1287], [-8.5314, -2.4443, -4.4787], [-10.6771, -1.2261, -0.6316], [2.1337, -3.6858, -13.517], [2.1312, -3.6872, -9.5174], [-10.6653, -1.2573, -10.9536], [-8.5607, -2.4614, -14.8583], [-8.5333, -2.4454, -12.2154], [-10.7205, -1.0551, -8.3019], [0.0792, 0.03, -5.8663], [0.0046, 0.0274, -1.9461], [-6.3535, -8.5859, -3.2897], [-4.213, -9.3846, -7.1871], [-4.2068, -9.7138, -4.5701], [-6.4074, -8.617, -0.6426], [-0.0011, 0.0104, -13.5714], [-0.0477, -0.0021, -9.7503], [-6.3273, -8.5708, -11.007], [-4.2714, -9.836, -14.881], [-4.2747, -9.9023, -12.2585], [-6.5239, -8.6842, -8.397], [-4.3373, -4.6973, -5.6867], [-2.1243, -6.1442, -1.8724], [-4.2783, -4.9162, -13.5405], [-2.1111, -6.1365, -9.7529], [-6.4043, -1.2162, -5.7813], [-4.2643, -2.4304, -1.8836], [-6.4169, -1.2236, -13.5198], [-4.2605, -2.4513, -9.6602], [-1.9781, -8.784, -5.6868], [0.0219, -9.8544, -1.8837], [-2.1379, -8.6235, -13.5405], [0.0057, -9.8406, -9.6603], [0.0641, -4.8807, -5.7577], [2.1534, -6.1614, -1.9047], [0.004, -4.9154, -13.5329], [2.1446, -6.1558, -9.6882], [-2.0948, -1.1837, -5.8006], [-0.0004, -2.4309, -1.9046], [-2.1383, -1.2152, -13.5461], [0.0001, -2.4414, -9.6882], [2.1862, -8.5987, -5.8006], [4.2795, -9.8458, -1.9347], [2.1373, -8.6208, -13.5461], [4.2268, -9.8763, -9.6818], [-8.6139, -4.8826, -5.7775], [-6.4002, -6.1559, -1.9296], [-8.551, -4.9143, -13.558], [-6.5072, -6.1783, -9.7612], [-10.6842, -1.2969, -5.7774], [-8.5342, -2.446, -1.9129], [-10.6802, -1.2265, -13.558], [-8.5189, -2.4372, -9.6643], [-6.4236, -8.6264, -5.8322], [-4.2725, -9.8413, -1.9296], [-6.4118, -8.6195, -13.5743], [-4.3452, -9.9228, -9.7611], [-3.5593, -6.9722, -7.1616]]}}}}, "for reference, copper's vacancy, calculated alike": {"migration barrier, eV": {"r²SCAN": 0.81, "PBEsol": 0.82, "RPBE": 0.69}}, "doubts": ["Some of these results are doubtful; see the notes after them."], "notes_on_the_results": {"doubts": ["The potential's search left paths untried or unsettled that might be lower.", "On the potential it also had a lower form that was too wide, deep or tangled to be followed.", "The crystal distorts easily: one vacancy or antisite can shift half of the bulk cell's atoms by about 0.07 Å or more, so its defects' energies and entropies may depend on the cell more than most crystals' do.", "In r²SCAN, PBEsol and RPBE one defect would take over 5% of the sites (stoichiometric) at some temperature up to 400 °C, so the dilute model gives no values there."]}, "run_times": ["r²SCAN relaxation of the crystal, and its stresses in each functional, in our DFT code (8 atoms): 67 s on 16 vCPUs (AMD EPYC).", "r²SCAN relaxation in our DFT code (144 atoms): 7 s on one H200.", "r²SCAN single point, with a search for lower electronic states, in our DFT code (144 atoms): 22 s on one H200.", "PBEsol single point, with a search for lower electronic states, in our DFT code (144 atoms): 13 s on one H200.", "RPBE single point, with a search for lower electronic states, in our DFT code (144 atoms): 13 s on one H200.", "r²SCAN vibrations in our DFT code, 2 runs (144 atoms): 16 s each on one H200.", "search for forms and paths on a learned potential (143 atoms): 9,977 s on 16 vCPUs (AMD EPYC).", "r²SCAN single points on proposed structures in our DFT code, 8 runs (143 atoms): 198 to 697 s each on 16 vCPUs (AMD EPYC, Intel Xeon, Intel Xeon 6975P-C, Intel Xeon Platinum 8488C).", "r²SCAN relaxation in our DFT code, 21 runs (143 atoms): 11 to 19 s each on one H100.", "r²SCAN climbing-image elastic band in our DFT code, 2 runs (143 atoms): 1,141 to 2,556 s each on 16 vCPUs (AMD EPYC 9R45, Intel Xeon).", "r²SCAN climbing-image elastic band in our DFT code, 16 runs (143 atoms): 30 to 81 s each on one H100.", "r²SCAN single point, with a search for lower electronic states, in our DFT code, 18 runs (143 atoms): 24 to 33 s each on one H100.", "PBEsol single point, with a search for lower electronic states, in our DFT code, 18 runs (143 atoms): 15 to 27 s each on one H100.", "RPBE single point, with a search for lower electronic states, in our DFT code, 18 runs (143 atoms): 15 to 29 s each on one H100.", "r²SCAN vibrations, for some of the atoms, in our DFT code, 27 runs (143 atoms): 164 to 207 s each on one H100."]}